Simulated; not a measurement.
{"formula": "V7C3", "space_group": "Pnma", "property": "orbital make-up of the electronic states", "method": {"name": "r²SCAN, with Löwdin's projections of the states", "program": "our DFT code", "known_error": "In our tests on 61 crystals, our DFT code and VASP agreed within 0.05 eV on a centre and 1 point on a share nine times in ten, but another choice of orbitals often changes a share by 10 to 60% of itself, and typically moves a centre by 0.1 eV, or by 0.3 for an early metal's d and 0.7 for a metal's p."}, "notes": ["Our DFT code projects the states on free atoms' orbitals, made orthogonal by Löwdin's method, and our own script averages over energy, so counts and shares are approximate.", "A shell's centre is the mean energy of the middle 80% of its filled states, over all its element's atoms, and its marks are the means around their 10% and 90% points. Its count includes its share of the bonds, so a formally empty shell has one too.", "Energies are from the Fermi level, and states are counted down to −17 eV. A shell may have gaps between its marks, so its centre is a mean and needn't be a level. Weight in a distant band can pull a mark far out, and the centre too.", "Densities of states are of both spins, and are converged to about 5%, except beside narrow peaks and in dips. Those at the Fermi level are averaged over about 0.1 eV, so beside a steep edge they take in its tail.", "The rest of the states lies in shells that aren't named, such as most elements' outer s, or in no orbital, as between the atoms. Most metals' empty p shells aren't projected on, so their neighbours' counts and shares take in part of that weight."], "values": {"filled_shells": {"V 3d": {"electrons_per_atom": 3.9, "centre_eV": -2.05, "lower_mark_eV": -5.4, "upper_mark_eV": -0.4}, "C 2p": {"electrons_per_atom": 3.4, "centre_eV": -4.38, "lower_mark_eV": -5.9, "upper_mark_eV": -2.6}}, "states_at_the_fermi_level_per_eV_per_atom": 0.6, "mean_states_per_eV_per_atom_in_ranges_from_the_fermi_level": {"−1.5 to 0 eV": 0.9, "−0.3 to 0 eV": 0.73, "0 to 0.3 eV": 0.45, "0 to 1.5 eV": 0.64}, "shares_at_the_fermi_level_percent": {"V 3d": 90, "C 2p": 4, "the rest": 6}, "states_at_the_fermi_level_per_eV_per_atom_of_its_element": {"V 3d": 0.77, "C 2p": 0.077}}, "structure": {"cell": {"a": 4.393, "b": 7.293, "c": 12.833}, "sites": [["V", "4c", -0.007, 0.25, 0.1189], ["V", "4c", 0.2594, 0.25, 0.5823], ["V", "4c", 0.2597, 0.25, 0.7816], ["V", "8d", 0.0176, 0.5588, 0.6842], ["V", "8d", 0.246, 0.5633, 0.4732], ["C", "4c", 0.0269, 0.25, 0.4385], ["C", "8d", 0.0263, 0.5318, 0.1617]], "relaxed_in": "r²SCAN", "starting_structure": "a guess, made by putting other elements into another crystal's structure, and relaxing or resizing it with learned potentials"}, "ground_state": {"method": "r²SCAN", "program": "our DFT code", "energy_above_hull_meV_per_atom": 79, "magnetic_order": "none"}, "notes_on_the_results": {"notes": ["Within 1.5 eV of the Fermi level the density of states, per eV and atom and averaged over about 0.1 eV, is highest (1.15) at −0.75 eV. It stays above half of that from −1.73 to +0.03 eV, which reaches beyond those 1.5 eV. Within 1.5 eV of the Fermi level it is lowest (0.40) at +0.25 eV."]}, "run_times": {"this_property": ["Our DFT code, r²SCAN single point with density of states (40 atoms, 120 k-points, 675-point k-mesh for the density of states): 2.0 min on 16 vCPUs (Intel Xeon)."]}}